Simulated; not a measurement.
{"formula": "Sr3Lu4O9", "space_group": "R3", "property": "orbital make-up of the electronic states", "method": {"name": "r²SCAN, with Löwdin's projections of the states", "program": "our DFT code", "known_error": "In our tests on 61 crystals, our DFT code and VASP agreed within 0.05 eV on a centre and 1 point on a share nine times in ten, but another choice of orbitals often changes a share by 10 to 60% of itself, and typically moves a centre by 0.1 eV, or by 0.3 for an early metal's d and 0.7 for a metal's p."}, "notes": ["Our DFT code projects the states on free atoms' orbitals, made orthogonal by Löwdin's method, and our own script averages over energy, so counts and shares are approximate.", "A shell's centre is the mean energy of the middle 80% of its filled states, over all its element's atoms, and its marks are the means around their 10% and 90% points. Its count includes its share of the bonds, so a formally empty shell has one too.", "What a shell has below the lowest energy that is counted, as in the 2s bands of N, O and F, is left out, so its count can be short.", "Energies are from the valence-band top, and states are counted down to −12 eV. A shell may have gaps between its marks, so its centre is a mean and needn't be a level. Weight in a distant band can pull a mark far out, and the centre too.", "The shares of the highest filled and the lowest empty state are means over any states that are degenerate with them. Those within 0.3 eV can differ, since a flatter band nearby can outweigh that state.", "The empty d shell of Sr is projected on for the shares, and not for the counts.", "The d shells of Sr and Lu are wide enough to take in part of the neighbours' states, so their weight in the filled states can be too high.", "r²SCAN puts Lu's filled 4f levels too high, so their centre is too shallow, and their share of the highest filled states can be too high.", "These states are calculated without spin–orbit coupling, which would split Lu 4f.", "The remaining notes are on the crystal's structure and ground state.", "The gap in r²SCAN is typically 20 to 30% too narrow, by our tests."], "caution": "Some of these results are doubtful; see the notes after them.", "values": {"filled_shells": {"Lu 5d": {"electrons_per_atom": 1.3, "centre_eV": -2.37, "lower_mark_eV": -3.2, "upper_mark_eV": -1.1}, "Lu 4f": {"electrons_per_atom": 14.0, "centre_eV": -1.56, "lower_mark_eV": -2.1, "upper_mark_eV": -0.9}, "O 2p": {"electrons_per_atom": 5.1, "centre_eV": -1.79, "lower_mark_eV": -3.0, "upper_mark_eV": -0.4}}, "shares_within_0.3_eV_of_the_valence_band_top_percent": {"O 2p": 69, "Lu 4f": 27, "Lu 5d": 1, "Sr 4d": 1, "the rest": 2}, "shares_within_0.3_eV_of_the_conduction_band_bottom_percent": {"Sr 4d": 8, "O 2p": 5, "Lu 5d": 4, "the rest": 83}, "shares_of_the_highest_filled_state_percent": {"O 2p": 72, "Lu 4f": 25, "Lu 5d": 1, "Sr 4d": 1, "the rest": 2}, "shares_of_the_lowest_empty_state_percent": {"Sr 4d": 7, "Lu 5d": 3, "O 2p": 2, "the rest": 88}}, "structure": {"cell": {"a": 5.862, "c": 24.71}, "sites": [["Sr", "3a", 0, 0, 0], ["Sr", "3a", 0, 0, 0.1704], ["Sr", "3a", 0, 0, 0.568], ["Lu", "3a", 0, 0, 0.3047], ["Lu", "3a", 0, 0, 0.4296], ["Lu", "3a", 0, 0, 0.743], ["Lu", "3a", 0, 0, 0.8685], ["O", "9b", 0.0218, 0.6133, 0.0351], ["O", "9b", 0.0821, 0.3449, 0.4775], ["O", "9b", 0.0875, 0.7491, 0.9188]], "relaxed_in": "r²SCAN", "starting_structure": "a guess, made by putting other elements into another crystal's structure, and relaxing or resizing it with learned potentials"}, "ground_state": {"method": "r²SCAN", "program": "our DFT code", "energy_above_hull_meV_per_atom": 53, "magnetic_order": "none"}, "notes_on_the_results": {"notes": ["The rest of the states lies in shells that aren't named, such as most elements' outer s, or in no orbital, as between the atoms. At the conduction-band bottom it is so large that the named shells are a poor description. Most metals' empty p shells aren't projected on, so their neighbours' counts and shares take in part of that weight."]}, "run_times": {"this_property": ["Our DFT code, r²SCAN single point with density of states, 2 runs (16 atoms, 5×5×5 k-mesh, 11×11×11 k-mesh for the density of states): 64 to 75 s each on 16 vCPUs (AMD EPYC).", "Of these, the runs added for the analysis of the shells (methods run: r²SCAN) used 17 vCPU-minutes.", "Of these, the runs added for the analysis of the band edges (methods run: r²SCAN) used 20 vCPU-minutes.", "A calculation may also rest on runs that weren't added for it."]}}